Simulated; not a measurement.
{"material": "amorphous Si₈₉Al₁₁ oxynitride with 26% N", "family": "silicate, aluminate and oxynitride glasses", "design": {"Al": 11, "Mg": 0, "Sr": 0, "La": 0, "Y": 0, "Sc": 0, "Ta": 0, "Ti": 0, "nitrogen": 26}, "nominal_atomic_percent": {"Si": 32.71, "Al": 4.04, "O": 46.81, "N": 16.45}, "method": "One small cell of this glass, which a learned potential quenched from the melt. r²SCAN in the DFT code relaxed the atoms without spin, in a cell whose volume the potential had set, and HSE06 was run on the result. A gap lies between a cell's highest filled and lowest empty levels at Γ, so tail and defect states count. The formation energy is from the elements' crystals and O₂ and N₂ molecules, with no correction. The quench is many orders of magnitude faster than any real melt's, and the glass has no hydrogen or pores, so a deposited film may be denser or lighter. This composition may crystallise, unmix or lose nitrogen when it is really melted.", "check_against_measurements": "None of these values has been checked against measurements.", "atoms_in_the_cell": {"Al": 3, "N": 13, "O": 37, "Si": 26}, "shows_crystalline_order": false, "formation_energy_ev_per_atom": -2.316, "r2scan_gap_ev": 4.012, "hse06_gap_ev": 4.957, "relaxation": {"converged": true, "steps": 5, "energy_change_ev": -0.097, "largest_force_left_ev_per_angstrom": 0.053}, "structure_from_the_learned_potential": {"cubic_cell_side_angstrom": 10.134, "positions_angstrom": {"Al": [[9.222, 3.36, 3.06], [0.99, 8.667, 0.39], [5.952, 4.587, 3.392]], "N": [[7.263, 8.39, 8.307], [0.888, 7.672, 4.403], [6.847, 2.83, 9.764], [0.66, 7.3, 1.609], [6.221, 0.667, 7.567], [9.942, 5.021, 3.779], [9.402, 2.583, 1.377], [1.019, 2.17, 6.708], [1.525, 5.874, 5.906], [1.953, 4.267, 8.293], [7.571, 7.593, 0.769], [8.671, 8.834, 3.311], [6.527, 8.46, 5.53]], "O": [[4.299, 4.059, 9.753], [2.297, 5.713, 3.035], [2.018, 8.01, 7.229], [2.709, 6.144, 0.303], [9.741, 2.201, 4.28], [5.875, 4.546, 1.674], [7.13, 0.183, 10.12], [9.488, 3.162, 8.801], [6.32, 9.131, 2.854], [3.415, 10.097, 1.929], [5.159, 8.675, 0.251], [8.954, 6.489, 8.862], [2.604, 0.261, 7.229], [6.068, 2.961, 6.166], [8.499, 1.605, 6.599], [9.66, 7.978, 6.788], [1.411, 2.096, 9.738], [5.467, 5.742, 4.747], [6.442, 5.553, 9.454], [2.018, 0.527, 4.439], [0.936, 9.657, 2.183], [9.963, 8.878, 9.266], [3.772, 1.774, 5.689], [1.215, 4.342, 1.133], [7.082, 6.705, 3.292], [3.611, 4.225, 5.976], [8.47, 4.805, 0.595], [4.893, 3.29, 3.841], [6.907, 0.818, 4.815], [7.937, 6.141, 5.634], [4.597, 8.674, 7.611], [7.672, 4.053, 3.844], [9.155, 3.98, 6.15], [3.591, 5.977, 7.937], [4.669, 1.02, 9.853], [1.83, 2.017, 2.215], [2.709, 9.186, 9.629]], "Si": [[1.641, 5.872, 1.527], [2.637, 5.079, 6.906], [0.939, 7.497, 6.127], [7.172, 9.481, 4.234], [0.166, 8.311, 3.002], [1.183, 5.908, 4.218], [7.449, 8.001, 2.397], [6.223, 1.271, 9.27], [0.946, 2.733, 1.054], [5.842, 4.226, 0.116], [8.544, 3.24, 0.023], [3.149, 5.092, 9.255], [4.605, 3.115, 5.388], [6.629, 6.816, 4.921], [6.143, 9.065, 7.176], [2.121, 0.551, 2.798], [8.987, 8.011, 8.273], [3.049, 9.022, 7.892], [6.743, 8.742, 9.932], [7.868, 6.118, 10.008], [0.938, 2.905, 8.362], [4.039, 9.834, 0.442], [2.298, 1.216, 5.956], [9.675, 2.452, 5.865], [6.91, 1.571, 6.292], [8.683, 4.907, 4.917]]}}, "structure_relaxed_by_dft": {"cubic_cell_side_angstrom": 10.134, "positions_angstrom": {"Al": [[9.214, 3.352, 3.058], [0.989, 8.648, 0.397], [5.952, 4.597, 3.397]], "N": [[7.261, 8.374, 8.321], [0.893, 7.667, 4.413], [6.839, 2.834, 9.757], [0.633, 7.287, 1.617], [6.25, 0.659, 7.554], [9.945, 5.021, 3.777], [9.394, 2.571, 1.365], [1.023, 2.173, 6.704], [1.508, 5.861, 5.923], [1.948, 4.256, 8.298], [7.562, 7.586, 0.771], [8.667, 8.814, 3.31], [6.55, 8.471, 5.528]], "O": [[4.282, 4.08, 9.774], [2.299, 5.71, 3.039], [2.016, 8.015, 7.234], [2.674, 6.158, 0.302], [9.74, 2.197, 4.288], [5.898, 4.559, 1.669], [7.124, 0.184, 10.127], [9.5, 3.146, 8.814], [6.325, 9.136, 2.861], [3.399, 10.111, 1.903], [5.155, 8.677, 0.259], [8.962, 6.477, 8.86], [2.629, 0.27, 7.22], [6.056, 2.96, 6.167], [8.496, 1.632, 6.605], [9.654, 7.97, 6.793], [1.434, 2.085, 9.75], [5.466, 5.735, 4.767], [6.424, 5.553, 9.431], [2.015, 0.518, 4.433], [0.932, 9.649, 2.187], [9.967, 8.866, 9.273], [3.783, 1.78, 5.661], [1.218, 4.334, 1.114], [7.061, 6.696, 3.292], [3.597, 4.227, 5.99], [8.468, 4.807, 0.58], [4.884, 3.303, 3.834], [6.932, 0.839, 4.797], [7.947, 6.155, 5.624], [4.61, 8.673, 7.607], [7.669, 4.041, 3.87], [9.188, 4.004, 6.152], [3.579, 5.972, 7.95], [4.672, 1.016, 9.818], [1.817, 2.03, 2.232], [2.724, 9.187, 9.614]], "Si": [[1.634, 5.859, 1.544], [2.631, 5.077, 6.919], [0.936, 7.484, 6.137], [7.187, 9.496, 4.23], [0.165, 8.302, 3.017], [1.186, 5.901, 4.224], [7.44, 7.986, 2.401], [6.238, 1.268, 9.259], [0.937, 2.728, 1.052], [5.829, 4.239, 0.114], [8.543, 3.246, 0.021], [3.128, 5.096, 9.265], [4.609, 3.137, 5.38], [6.63, 6.806, 4.927], [6.165, 9.062, 7.17], [2.105, 0.558, 2.794], [8.993, 7.997, 8.28], [3.058, 9.026, 7.876], [6.747, 8.742, 9.94], [7.852, 6.107, 9.98], [0.948, 2.886, 8.369], [4.043, 9.848, 0.426], [2.313, 1.23, 5.954], [9.673, 2.475, 5.868], [6.915, 1.591, 6.28], [8.682, 4.91, 4.921]]}}, "run_times": ["a learned potential's quench at 7 K/ps in LAMMPS, 4 melts to a run, 4 runs (400 to 403 atoms): 4,050 to 5,487 s each on 4 vCPUs (AMD EPYC).", "a learned potential's quench of 6 small cells in LAMMPS (79 atoms): 349 s on 4 vCPUs (AMD EPYC).", "r²SCAN relaxation, 6 runs (79 atoms): 10 to 52 s each on 16 vCPUs (AMD EPYC, Intel Xeon).", "r²SCAN single point, 6 runs (79 atoms): 5 to 11 s each on 16 vCPUs (AMD EPYC, Intel Xeon).", "HSE06 single point, 6 runs (79 atoms): 12 to 21 s each on 16 vCPUs (AMD EPYC, Intel Xeon)."]}